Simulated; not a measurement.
{"property": "cleavage with guests", "host": "Cu", "host_structure": "fcc", "plane": "(1 1 1)", "guest": "La on Cu sites", "coverage": "4.52 per nm², which is 1 in 4 of the plane's own cells", "series": ["The cleavage of fcc Cu on (1 1 1), with guests on Cu sites, 1 in 4 cells", "The cleavage of fcc Cu on (1 1 1), with La on Cu sites"], "definition": "The guests lie in an ordered sheet at the cut. The work of separation is the energy to part the crystal at a cut, per unit area, and so is the sum of the two new faces' energies. The rigid one moves the two sides apart with no atom relaxed, and the traction is its slope with the opening. The relaxed work's change for each guest is the guest's energy on the new face less that in the crystal, which is the segregation energy in Rice and Wang's theory of embrittlement. A negative one weakens the crystal. The number of guests is fixed, as in a fast fracture, and every cell is neutral. The relaxed work takes them from their lowest form in the crystal to their lowest on a face, and the rigid one parts the crystal as it has relaxed around them. The rigid values are those of one cut. The cut one layer further along, or one that leaves the guests on the other half, can be weaker. Other defects of the same atoms in the crystal, such as an interstitial guest beside a vacancy, weren't searched, and may be lower. The z axis is the plane's normal, so a slab's upper face is (1 1 1).", "method": "r²SCAN in VASP 6.6.1 (a patched build), on 28 sites that are 14.4 Å thick, in a cell of 5.05 × 5.05 Å at 60°, with about 12.5 Å of vacuum once they're apart. The learned potential PET-MAD ranked the plane's cuts, of which r²SCAN's lowest was taken, and searched the clean faces for a reconstruction in this cell. It then relaxed the guest from the faces' outermost Cu sites, and from each sort of Cu site in the crystal, in 22 relaxations. r²SCAN relaxed the lowest forms, and every value and structure here is DFT's. In the crystal the plane's lattice and the cell's lean were held, and its height relaxed on the coarser mesh, so the traction at no opening isn't quite zero. The guest was given no moment of its own in its relaxations. Proposed forms in which a layer peels off, or a whole dense plane of a clean face slides onto other sites, were left out, since in a metastable crystal they begin another phase. The slab's middle, with 4 of its atoms, was held as in the crystal. The rest was relaxed on 36 k-points, and the energy is on 108 k-points, with Methfessel–Paxton smearing of 0.3 eV and, where its faces differ, a dipole correction. A relaxation had that only if the slab has a gap and its two vacuum levels differ by over 1 eV. The closed cell has the same points in the plane, and its cut was opened by lengthening its third vector, with fewer points along that as it opens, which can move the curve's tail by up to 3% of the work. All values are from plane waves to 600 eV and the PAW datasets Cu_GW and La_GW. Stresses were corrected for the basis's Pulay stress. The clean cells were run without spin. PBEsol, RPBE and r²SCAN+rVV10 repeated the key energies, and the traction at r²SCAN's peak, as single points on its structures, strained to their own lattices, but for r²SCAN+rVV10, which is on r²SCAN's. The other functionals had the starting moments of r²SCAN's magnetic states, and tried no others. Bader's charges are from critic2. Neighbours are listed out to 3.08 Å, or to 1.22 times the nearest one's distance if that is more, and gaps are those on the k-mesh. There is no spin–orbit coupling, zero-point motion or temperature.", "known_errors": "On the cases calculated so far, the main method missed its check against published measurements, most of them taken from abstracts or at second hand: against solutes' measured enthalpies of segregation to elements' surfaces, the sign was right in 63 of 69. The size was off by 85% (0.33 eV) at the median of 30, and typically 1.7 times the measured one, and the order was right in 87% of the pairs whose measurements differ by over 30%. In a few tests, a finer k-mesh, a thicker slab or single points in a second code, our DFT code, moved a guest's change in the relaxed work by about 0.01 eV, or under 1% of its cell's work. A harder search of 9 random cases moved none by over 0.01 eV. Those forms are included, but a face, or a guest on a site, may have a lower one too. The changes in the rigid work and the traction depend far more on the guest's form, and on how it lies to the cut: with N in AlN, two equally low forms give the first as 0.0 and −1.0 eV. ", "doubts": ["Some of these results are doubtful; see the notes after them."], "agreement_on_that_change": "The methods agree on the sign. They span 0.89 eV, or 40% of their mean size.", "change_in_the_relaxed_work_percent": {"r2SCAN": -51.0, "PBEsol": -53.7, "RPBE": -51.9, "r2SCAN+rVV10": -50.1}, "change_in_the_rigid_work_eV_per_guest": {"r2SCAN": -2.0}, "change_in_the_peak_traction_percent": {"r2SCAN": -67.5, "PBEsol": -67.2, "RPBE": -61.8, "r2SCAN+rVV10": -65.8}, "agreement_on_the_traction's_change": "The methods agree on the sign. They span 5.7 percentage points, or 9% of their mean size.", "relaxed_work_of_separation_J_per_m2": {"with_guests": {"r2SCAN": 1.541, "PBEsol": 1.522, "RPBE": 1.07, "r2SCAN+rVV10": 1.859}, "clean": {"r2SCAN": 3.14, "PBEsol": 3.29, "RPBE": 2.22, "r2SCAN+rVV10": 3.72}}, "peak_traction_GPa": {"with_guests": {"r2SCAN": 7.24, "PBEsol": 7.77, "RPBE": 6.62, "r2SCAN+rVV10": 8.22}, "clean": {"r2SCAN": 22.2, "PBEsol": 23.7, "RPBE": 17.3, "r2SCAN+rVV10": 24.0}}, "cut": {"bonds_broken_in_the_cell": "12 Cu–Cu of 2.53 Å", "outermost_atoms": "4 Cu on both faces", "gap_between_its_atomic_planes_ang": 2.06}, "perfect_crystal_r2SCAN": {"space_group": "Fm-3m (225)", "conventional_cell_to_which_the_indices_refer": {"a_ang": 3.573}, "atoms": [{"element": "Cu", "neighbours_ang": "12 Cu at 2.527", "bader_charge_e": 0.0}]}, "guest_in_the_crystal_r2SCAN": {"distance_from_the_cut's_middle_ang": 0.46, "neighbours_ang": "1 Cu at 3.009, 2 Cu at 3.026, 6 Cu at 3.056", "bader_charge_e": 1.52, "expansion_along_the_normal_on_the_coarser_mesh_ang": 2.17, "starts_on_the_coarser_mesh": [{"start": "one of the search's", "energy_eV": 1.63, "distance_from_the_cut's_middle_ang": 1.21, "neighbours_ang": "6 Cu at 2.527, 6 Cu at 2.852"}, {"start": "one of the search's", "ended": "as the one given"}], "structure": {"cell_ang": [[5.053, 0.0, 0.0], [2.527, 4.376, 0.0], [-2.527, -1.459, 16.607]], "atoms_ang": ["Cu 1.261 0.697 1.958", "Cu 2.514 1.424 4.115", "Cu 3.782 2.161 6.167", "Cu 5.046 2.895 8.229", "Cu 6.305 3.628 10.298", "Cu 7.585 4.373 12.343", "Cu 2.509 2.894 2.099", "Cu 3.786 3.626 4.116", "Cu 5.040 4.353 6.177", "Cu 6.308 5.081 8.229", "Cu 7.564 5.818 10.284", "Cu 8.828 6.525 12.344", "Cu 10.090 7.282 14.348", "Cu 3.787 0.681 2.089", "Cu 5.056 1.424 4.113", "Cu 6.309 2.154 6.176", "Cu 7.569 2.896 8.228", "Cu 8.831 3.625 10.282", "Cu 10.073 4.372 12.338", "Cu 11.348 5.098 14.345", "Cu 5.065 2.894 2.093", "Cu 6.311 3.618 4.166", "Cu 7.579 4.353 6.176", "Cu 8.834 5.083 8.245", "Cu 10.097 5.818 10.282", "Cu 11.353 6.551 12.330", "Cu 12.609 7.284 14.345", "La 8.818 5.101 16.065"]}}, "guest_on_a_face_r2SCAN": {"face": "upper", "height_over_the_host's_outermost_atom_ang": 1.42, "neighbours_ang": "6 Cu at 2.897", "bader_charge_e": 1.3, "work_function_eV": {"upper_face": 1.95, "lower_face": 4.86}, "starts_on_the_coarser_mesh": [{"start": "one of the search's", "ended": "as the one given"}], "structure": {"cell_ang": [[5.053, 0.0, 0.0], [2.527, 4.376, 0.0], [0.0, 0.0, 24.9]], "atoms_ang": ["Cu 1.264 0.728 6.293", "Cu 2.528 1.458 8.334", "Cu 3.791 2.187 10.386", "Cu 5.054 2.917 12.439", "Cu 6.318 3.646 14.511", "Cu 7.601 4.387 16.561", "Cu 2.529 2.916 6.289", "Cu 3.791 3.646 8.334", "Cu 5.053 4.376 10.384", "Cu 6.318 5.105 12.439", "Cu 7.580 5.835 14.494", "Cu 8.844 6.540 16.561", "Cu 10.115 7.289 18.561", "Cu 3.791 0.730 6.289", "Cu 5.054 1.458 8.334", "Cu 6.318 2.186 10.384", "Cu 7.581 2.917 12.439", "Cu 8.844 3.645 14.494", "Cu 10.087 4.387 16.561", "Cu 11.371 5.114 18.561", "Cu 5.053 2.916 6.289", "Cu 6.318 3.646 8.336", "Cu 7.582 4.376 10.384", "Cu 8.844 5.105 12.439", "Cu 10.108 5.835 14.494", "Cu 11.371 6.564 16.533", "Cu 12.627 7.289 18.561", "La 8.844 5.105 19.978"]}}, "clean_slab_r2SCAN": {"work_function_eV": 4.85, "largest_move_from_the_crystal's_sites_ang": 0.03}, "rigid_opening_with_guests_r2SCAN": {"columns": ["opening_ang", "energy_J_per_m2", "traction_GPa"], "rows": ["0 | 0.0 | -0.01", "0.25 | 0.061 | 4.63", "0.45 | 0.172 | 6.4", "0.65 | 0.311 | 7.13", "0.79 | 0.413 | 7.24", "0.9 | 0.494 | 7.19", "1.4 | 0.832 | 6.16", "2.2 | 1.207 | 3.53", "apart | 1.696 | –"]}, "rigid_opening_clean_r2SCAN": {"columns": ["opening_ang", "energy_J_per_m2", "traction_GPa"], "rows": ["0 | 0.0 | -0.19", "0.25 | 0.274 | 18.7", "0.45 | 0.694 | 22.2", "0.65 | 1.133 | 21.2", "0.9 | 1.622 | 17.8", "1.4 | 2.318 | 10.5", "2.2 | 2.866 | 4.09", "apart | 3.148 | –"]}, "notes_on_the_results": {"doubts": ["The guests by themselves part the crystal by 2.2 Å, so the work is only what is left of it. A work under about 0.02 J/m², or a traction under about 0.5 GPa, is within its error of zero."]}, "run_times": ["r²SCAN relaxation of the crystal, in VASP (1 atoms): 227 s on 16 vCPUs (AMD EPYC).", "a search of cuts and their faces on the learned potential PET-MAD (7 atoms): 66 s on 16 vCPUs (Intel Xeon).", "r²SCAN relaxation of a slab, in VASP (7 atoms): 104 s on 16 vCPUs (AMD EPYC).", "r²SCAN relaxation of a slab, from a shake, in VASP (7 atoms): 236 s on 16 vCPUs (AMD EPYC).", "a search of faces in a wider cell on the learned potential PET-MAD (28 atoms): 185 s on 16 vCPUs (AMD EPYC).", "r²SCAN relaxation of a slab, in VASP, 2 runs (28 atoms): 208 to 439 s each on 32 vCPUs (AMD EPYC).", "r²SCAN relaxation of a slab, from a shake, in VASP (28 atoms): 1,334 s on 32 vCPUs (AMD EPYC).", "a search of a guest's sites on the learned potential PET-MAD (28 atoms): 189 s on 16 vCPUs (AMD EPYC).", "r²SCAN single point of the closed cell, in VASP, 3 runs (28 atoms): 262 to 7,838 s each on 32 vCPUs (AMD EPYC, Intel Xeon).", "r²SCAN single point of a slab, in VASP, 4 runs (28 atoms): 342 to 4,067 s each on 32 vCPUs (AMD EPYC).", "r²SCAN single point of a partly opened cut, in VASP, 13 runs (28 atoms): 322 to 5,977 s each on 32 vCPUs (AMD EPYC, Intel Xeon).", "PBEsol relaxation of the crystal, in VASP (1 atoms): 38 s on 16 vCPUs (AMD EPYC).", "PBEsol single point of the closed cell, in VASP, 2 runs (28 atoms): 480 to 3,644 s each on 32 vCPUs (AMD EPYC).", "PBEsol single point of a slab, in VASP, 4 runs (28 atoms): 281 to 1,859 s each on 32 vCPUs (AMD EPYC).", "PBEsol single point of a partly opened cut, in VASP, 2 runs (28 atoms): 206 to 1,072 s each on 32 vCPUs (AMD EPYC, Intel Xeon).", "RPBE relaxation of the crystal, in VASP (1 atoms): 43 s on 16 vCPUs (AMD EPYC).", "RPBE single point of the closed cell, in VASP, 2 runs (28 atoms): 441 to 2,872 s each on 32 vCPUs (AMD EPYC).", "RPBE single point of a slab, in VASP, 4 runs (28 atoms): 289 to 16,124 s each on 32 vCPUs (AMD EPYC, Intel Xeon).", "RPBE single point of a partly opened cut, in VASP, 2 runs (28 atoms): 268 to 2,189 s each on 32 vCPUs (Intel Xeon).", "r²SCAN+rVV10 single point of the closed cell, in VASP, 2 runs (28 atoms): 982 to 7,382 s each on 32 vCPUs (AMD EPYC).", "r²SCAN+rVV10 single point of a slab, in VASP, 4 runs (28 atoms): 476 to 6,337 s each on 32 vCPUs (AMD EPYC, Intel Xeon).", "r²SCAN+rVV10 single point of a partly opened cut, in VASP, 2 runs (28 atoms): 475 to 3,202 s each on 32 vCPUs (AMD EPYC).", "r²SCAN relaxation of the crystal with its guest, in VASP, 2 runs (28 atoms): 1,005 to 2,551 s each on 32 vCPUs (AMD EPYC)."]}